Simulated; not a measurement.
{"series": "Single impacts of Xe on bare Pt(111), at 45° from the normal, aimed at point 23 of an evenly scattered sequence", "what_changes": "the impact's energy", "about": "These values are gathered from the members' own records, and the series may have further members that aren't given here. A pair of members is compared in the methods that have both. The methods disagree on it if two put it in opposite orders, each by more than any stated margin, and it's otherwise too close to tell if one is within that margin. Signs are counted likewise. A percentage is null where the mean size is within the margin. Agreement between methods doesn't show that they're right.", "quantities": [{"quantity": "the share of its energy that the projectile takes away, in %", "methods_and_checks": ["Each value is from one trajectory of a neutral atom into a slab at rest, by Born–Oppenheimer dynamics in VASP in the functional that is named. In r²SCAN this method passed our check against measured scattering and trapping of noble gases on Pt and W, which doesn't test damage or sputtering. The periodic cells are small, which can change what leaves and the damage. Such cells were tested against much larger ones with Ar, on a learned potential. Where either cell lost an atom off its top, both lost as many in about 70%. The counts of broken bonds differed by 28% of their mean. Bonds are judged by distance."], "members": [{"member": "4 eV", "note": "In r²SCAN: The Xe is reflected, and keeps 2.38 eV (59.4% of its energy). Nothing else leaves within 520 fs. No bond is left broken or new.", "r²SCAN": 59.4}, {"member": "6.8 eV", "note": "In r²SCAN: The Xe is reflected, and keeps 3.76 eV (55.3% of its energy). Nothing else leaves within 424 fs. No bond is left broken or new.", "r²SCAN": 55.3}, {"member": "14.3 eV", "note": "In r²SCAN: The Xe is reflected, and keeps 6.46 eV (45.1% of its energy). Nothing else leaves within 315 fs. No bond is left broken or new.", "r²SCAN": 45.1}]}, {"quantity": "the projectile's greatest depth beneath the host's highest atom, in Å", "methods_and_checks": ["Each value is from one trajectory of a neutral atom into a slab at rest, by Born–Oppenheimer dynamics in VASP in the functional that is named. In r²SCAN this method passed our check against measured scattering and trapping of noble gases on Pt and W, which doesn't test damage or sputtering."], "members": [{"member": "4 eV", "r²SCAN": -1.93}, {"member": "6.8 eV", "r²SCAN": -1.75}, {"member": "14.3 eV", "r²SCAN": -1.5}]}, {"quantity": "the greatest kinetic energy of any of the slab's atoms, in eV", "methods_and_checks": ["Each value is from one trajectory of a neutral atom into a slab at rest, by Born–Oppenheimer dynamics in VASP in the functional that is named. In r²SCAN this method passed our check against measured scattering and trapping of noble gases on Pt and W, which doesn't test damage or sputtering."], "members": [{"member": "4 eV", "r²SCAN": 0.3}, {"member": "6.8 eV", "r²SCAN": 0.77}, {"member": "14.3 eV", "r²SCAN": 2.4}]}, {"quantity": "the potential energy at the step with the greatest force on the projectile, in eV", "methods_and_checks": ["Single points in VASP on structures from one r²SCAN trajectory for each member, counted from the slab at rest and the projectile far away. All the methods share those structures, and what an impact leaves is partly chance, so their agreement doesn't make a jump between members a trend. No such energy has been checked against a measurement."], "members": [{"member": "4 eV", "r²SCAN": 1.65, "r²SCAN+rVV10": 1.32, "PBEsol": 1.12, "RPBE": 2.41}, {"member": "6.8 eV", "r²SCAN": 2.69, "r²SCAN+rVV10": 2.35, "PBEsol": 2.06, "RPBE": 3.55}, {"member": "14.3 eV", "r²SCAN": 4.99, "r²SCAN+rVV10": 4.64, "PBEsol": 4.23, "RPBE": 5.97}], "agreement": {"margin": 0.2, "all methods": {"on_each_member's_sign": {"agree": 3, "disagree": 0}, "on_each_pair's_order": {"agree": 3, "disagree": 0}}, "r²SCAN+rVV10 against r²SCAN": {"on_each_member's_sign": {"agree": 3, "disagree": 0}, "on_each_pair's_order": {"agree": 3, "disagree": 0}, "mean_difference": -0.34, "mean_absolute_difference_as_percent_of_the_mean_size": 10.9, "mean_absolute_difference_in_changes_between_members_as_percent_of_their_mean_size": 0.6}, "PBEsol against r²SCAN": {"on_each_member's_sign": {"agree": 3, "disagree": 0}, "on_each_pair's_order": {"agree": 3, "disagree": 0}, "mean_difference": -0.64, "mean_absolute_difference_as_percent_of_the_mean_size": 20.6, "mean_absolute_difference_in_changes_between_members_as_percent_of_their_mean_size": 6.9}, "RPBE against r²SCAN": {"on_each_member's_sign": {"agree": 3, "disagree": 0}, "on_each_pair's_order": {"agree": 3, "disagree": 0}, "mean_difference": 0.867, "mean_absolute_difference_as_percent_of_the_mean_size": 27.9, "mean_absolute_difference_in_changes_between_members_as_percent_of_their_mean_size": 6.6}}}]}